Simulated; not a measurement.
{"series": "Adsorption of the compounds MCl4 on bare rutile TiO₂(110), beyond DFT", "what_changes": "the central atom M", "about": "These values are gathered from the members' own records, and the series may have further members that aren't given here. A pair of members is compared in the methods that have both. The methods disagree on it if two put it in opposite orders, each by more than any stated margin, and it's otherwise too close to tell if one is within that margin. Signs are counted likewise. A percentage is null where the mean size is within the margin. Agreement between methods doesn't show that they're right.", "quantities": [{"quantity": "adsorption energy, in eV", "methods_and_checks": ["Plane-wave PAW DFT, with one adsorbate in a periodic slab's cell. A learned potential proposed the poses, r²SCAN+rVV10 relaxed the best, and the other functionals took its lowest structure, which they relaxed again on metals and left as it was elsewhere, so another form may be lower in them. Each value is for the lowest structure found in which the adsorbate stays whole, counted from the clean slab and the free adsorbate, and is negative for binding. A member that reacted in every start, or in effect in its lowest structure, is missing. Reactions weren't searched for and no barrier was calculated, so a member with no remark on a lower product may be only metastable too. Members can also differ in their cell, as each one's coverage shows, and unlike surfaces in their slab's thickness and in how fully they're ended. The methods beyond DFT are single points on r²SCAN+rVV10's structures. The RPA takes the whole slab and PBEsol's orbitals, and rSE adds renormalised single excitations. A CCSD(T)-corrected value is RPA+rSE's on the slab, or failing that r²SCAN+rVV10's, plus CCSD(T)'s difference from it on a capped cluster."], "members": [{"member": "SiCl4", "note": "0.9 per nm²; Cl bonded to the surface's Ti at 2.95 Å; the search also met a lower product of a reaction, at -2.05 eV in r²SCAN+rVV10; in r²SCAN+rVV10 its class is unchecked against measurements; in RPA+rSE its class is unchecked against measurements", "RPA+rSE": -0.79, "RPA": -0.58, "r²SCAN+rVV10": -0.73, "rev-vdW-DF2": -0.58, "RPBE-D3": -0.57, "HSE06-D3": -0.93, "ωB97M-V": -0.79}, {"member": "TiCl4", "note": "0.9 per nm²; Cl bonded to the surface's Ti at 2.95 Å; the search also met a lower product of a reaction, at -2.05 eV in r²SCAN+rVV10; in r²SCAN+rVV10 its class is unchecked against measurements; in RPA+rSE its class is unchecked against measurements", "RPA+rSE": -0.9, "RPA": -0.64, "r²SCAN+rVV10": -0.77, "rev-vdW-DF2": -0.61, "RPBE-D3": -0.66, "HSE06-D3": -1.02, "ωB97M-V": -0.82}, {"member": "HfCl4", "note": "0.9 per nm²; Hf bonded to the surface's O at 2.07 Å; the search also met a lower product of a reaction, at -3.15 eV in r²SCAN+rVV10; in r²SCAN+rVV10 its class is unchecked against measurements; in RPA+rSE its class is unchecked against measurements", "RPA+rSE": -2.88, "RPA": -1.95, "r²SCAN+rVV10": -2.22, "rev-vdW-DF2": -1.8, "RPBE-D3": -1.48, "HSE06-D3": -2.52, "ωB97M-V": -2.36}], "agreement": {"margin": 0.05, "all methods": {"on_each_member's_sign": {"agree": 3, "disagree": 0}, "on_each_pair's_order": {"agree": 2, "disagree": 0, "too_close_to_tell": 1}}, "RPA against RPA+rSE": {"on_each_member's_sign": {"agree": 3, "disagree": 0}, "on_each_pair's_order": {"agree": 3, "disagree": 0}, "mean_difference": 0.467, "mean_absolute_difference_as_percent_of_the_mean_size": 30.6, "mean_absolute_difference_in_changes_between_members_as_percent_of_their_mean_size": 34.4}, "r²SCAN+rVV10 against RPA+rSE": {"on_each_member's_sign": {"agree": 3, "disagree": 0}, "on_each_pair's_order": {"agree": 2, "disagree": 0, "too_close_to_tell": 1}, "mean_difference": 0.283, "mean_absolute_difference_as_percent_of_the_mean_size": 18.6, "mean_absolute_difference_in_changes_between_members_as_percent_of_their_mean_size": 28.7}, "rev-vdW-DF2 against RPA+rSE": {"on_each_member's_sign": {"agree": 3, "disagree": 0}, "on_each_pair's_order": {"agree": 2, "disagree": 0, "too_close_to_tell": 1}, "mean_difference": 0.527, "mean_absolute_difference_as_percent_of_the_mean_size": 34.6, "mean_absolute_difference_in_changes_between_members_as_percent_of_their_mean_size": 41.6}, "RPBE-D3 against RPA+rSE": {"on_each_member's_sign": {"agree": 3, "disagree": 0}, "on_each_pair's_order": {"agree": 3, "disagree": 0}, "mean_difference": 0.62, "mean_absolute_difference_as_percent_of_the_mean_size": 40.7, "mean_absolute_difference_in_changes_between_members_as_percent_of_their_mean_size": 56.5}, "HSE06-D3 against RPA+rSE": {"on_each_member's_sign": {"agree": 3, "disagree": 0}, "on_each_pair's_order": {"agree": 3, "disagree": 0}, "mean_difference": 0.0333, "mean_absolute_difference_as_percent_of_the_mean_size": 13.6, "mean_absolute_difference_in_changes_between_members_as_percent_of_their_mean_size": 23.9}, "ωB97M-V against RPA+rSE": {"on_each_member's_sign": {"agree": 3, "disagree": 0}, "on_each_pair's_order": {"agree": 2, "disagree": 0, "too_close_to_tell": 1}, "mean_difference": 0.2, "mean_absolute_difference_as_percent_of_the_mean_size": 13.1, "mean_absolute_difference_in_changes_between_members_as_percent_of_their_mean_size": 24.9}}}]}